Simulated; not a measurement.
{"material": "Im-3m W(100) on P4/nmm PbClF(001)", "family": "metals on semiconductors and insulators", "design": {"substrate": "PbClF", "film": "W", "fit": 1}, "method": "One abrupt interface between two stoichiometric slabs in vacuum, at 0 K, with the film strained to the substrate. Indices are on the axes of each space group's standard setting. Each crystal was relaxed beforehand in r²SCAN+rVV10 in VASP. The learned potential PET-MAD ranked its faces and endings, and with D3 chose the arrangement, and but for magnetic metals and some other magnets set the film's thinning and inner displacements and each slab's far face, which DFT holds as they are. r²SCAN+rVV10 in our DFT code (PAW, 480 eV, dipole correction) relaxed up to 6 Å on each side of the interface, and the same atoms of each slab alone, for up to three pairs of endings. The values are those of the pair with the highest work of separation less the cost of its two cuts, which is the potential's less what the bare slabs gain in DFT. Band edges are those of the unstrained bulk crystals in HSE06, plus any spin–orbit shift, lined up by the atoms' potentials in each slab's middle, and followed to the interface along any field there. The spin–orbit shifts of PbClF are HSE06's own, on that build. They're how far the whole zone's edges move, against the mean potential, when the coupling is turned on.", "check_against_measurements": {"summary": "The barriers were compared with published measurements on 249 pairs, whatever face was measured and with a pair's two barriers related by its measured gap, and were 0.45 eV off for electrons and 0.53 for holes (root mean square), with the largest misses on wide gaps. Their differences between two substrates under one metal beat predicting none, though for electrons only narrowly without the gaps of over 5 eV, but those between two metals on one substrate didn't: they were 0.44 eV off against 0.38, though 70% of those measured at 0.2 eV or more had the right sign. The works were compared with those of 62 pairs, mostly from liquid drops on ceramics or glass and then raised by 28% (the median by which the solid metals' calculated surface energies exceed their liquids' measured surface tensions), and were 0.76 J/m² too high on average, most of all on nitrides, SiC and diamond, and their differences were worse than predicting none (1.04 against 0.54 J/m²). The dipole is unchecked. Where two metals' barriers were calculated to differ by 0.65 eV or more, the measured difference was typically a third of that, so a ranking of metals is the calculation's, and may not hold in real contacts. The 25 electron barriers that were calculated at 0.6 eV or less, with 1.5 eV or more for holes, were 0.5 eV too low on average. About a fifth of the library was added after this comparison: most of its magnets, ordered alloys and semimetals, every crystal of over 24 atoms, and those with Pr, Nd or a noble gas. Eleven electron barriers with those metals, seven of them Cr's, were then 0.77 eV off, or 0.43 without Cr on BN, which was 2.2 eV too low. Three more were stopped unfinished.", "properties": {"electron barrier": {"bar": "missed, with an error in a change of substrate of 0.63 eV, against a bar of 0.40 and 1.31 for predicting no change", "least_change_taken_as_resolved": "0.65 eV"}, "hole barrier": {"bar": "missed, with an error in a change of substrate of 0.80 eV, against a bar of 0.40 and 1.71 for predicting no change", "least_change_taken_as_resolved": "0.8 eV"}}, "failed": {"a barrier's change between two metals on one substrate": "an error of 0.44 eV, against a bar of 0.40 and 0.38 for predicting no change", "work of separation": "an error in a change of 1.04 J/m², against a bar of 0.45 and 0.54 for predicting no change"}}, "known_limit": "Against measurements of liquid metals on crystals with a gap, this method's works of separation did worse than predicting no change. They are those of ideal, clean faces, and can be many times the measured ones, above all on diamond, SiC and nitrides.", "warnings": ["Nothing tests how far the two crystals would react in time, or whether this interface could be grown. Other faces, endings or oxygen contents can give very different values."], "caution": "Some of these results are doubtful; see the notes after them.", "substrate": {"formula": "PbClF", "space_group": "P4/nmm", "lattice_lengths_A": [4.088, 4.088, 7.194], "face": "(001)", "cells_in_the_ending": 1, "outer_planes_before_relaxing": "Cl, Pb at 1.0 Å, F₂ at 2.5 Å", "on_the_relaxed_bare_face": "each element's outermost atom lies at a depth of 0.0 Å for Cl, 1.1 Å for Pb and 2.6 Å for F", "hse06_gap_eV": 4.19, "r2scan_rvv10_gap_without_spin_orbit_coupling_eV": 3.88, "spin_orbit_coupling_included": true, "bare_ionisation_energy_eV": 8.15, "bare_electron_affinity_eV": 3.96}, "film": {"formula": "W", "space_group": "Im-3m", "lattice_lengths_A": [3.159, 3.159, 3.159], "face": "(100)", "cells_in_the_ending": 1, "outer_planes_before_relaxing": "W, W at 1.6 Å", "note": "The lattice lengths are the unstrained crystal's, and the bare levels the strained film's.", "bare_work_function_eV": 4.42}, "fit": "8 cells of W(100) on 5 of PbClF(001), with [011] along [120], in 83.5 Å² and 154 atoms; the film is strained by +2.3% and +2.3% in the plane and −1.6% along its normal", "values": {"electron_barrier_eV": 1.22, "hole_barrier_eV": 2.97, "work_of_separation_J_per_m2": 1.39, "shortest_distance_across_A": 2.46, "interface_dipole_eV": -0.76}, "standard_errors": {}, "definitions": {"electron_barrier_eV": "The substrate's conduction edge less the Fermi level.", "hole_barrier_eV": "The Fermi level less the substrate's valence edge.", "work_of_separation_J_per_m2": "The energy to part the interface into two relaxed slabs, with the film still strained.", "shortest_distance_across_A": "The shortest distance between an atom of the substrate and one of the film.", "interface_dipole_eV": "How far joining raises the film's levels against the substrate's, from where a common vacuum level puts them."}, "search": ["the learned potential PET-MAD, with D3's dispersion, relaxed 32 placings, and has a work of separation of 1.48 J/m² for this one", "PbClF ends, before relaxing and in one cell of its face, in Cl, Pb at 1.0 Å, F₂ at 2.5 Å"], "other_endings": [], "bonding": "shortest distance across 2.46 Å (W–Cl, the film's atom first); contacts within 1.17 times their covalent radii and 0.7 Å of both atoms' shortest: W–Cl 12.0 per nm² at 2.46–2.63 Å, W–Pb 8.4 per nm² at 2.92–3.14 Å", "structure": {"cell_A": [[4.088, 8.175, 0.0], [-8.175, 4.088, 0.0], [0.0, 0.0, 46.08]], "symbols": "Cl Pb F F Pb Cl Cl Pb F F Pb Cl Cl Pb F F Pb Cl Cl Pb F F Pb Cl Cl Pb F F Pb Cl Cl Pb F F Pb Cl Cl Pb F F Pb Cl Cl Pb F F Pb Cl Cl Pb F F Pb Cl Cl Pb F F Pb Cl Cl Pb F F Pb Cl Cl Pb F F Pb Cl Cl Pb F F Pb Cl Cl Pb F F Pb Cl Cl Pb F F Pb Cl W W W W W W W W W W W W W W W W W W W W W W W W W W W W W W W W W W W W W W W W W W W W W W W W W W W W W W W W W W W W W W W W", "substrate_atoms": 90, "positions_from_the_learned_potential_A": [[-2.04, 4.09, 6.57], [-4.09, 6.12, 7.66], [-4.09, 4.09, 9.15], [-2.04, 6.14, 9.15], [-2.04, 4.09, 10.63], [-4.09, 6.13, 11.7], [-2.04, 4.09, 13.84], [-4.09, 6.13, 14.89], [-4.09, 4.09, 16.37], [-2.04, 6.13, 16.37], [-2.04, 4.09, 17.85], [-4.09, 6.13, 18.9], [-2.04, 4.09, 21.04], [-4.18, 6.12, 22.02], [-4.06, 4.15, 23.51], [-2.04, 6.14, 23.71], [-2.25, 4.06, 24.86], [-3.46, 6.41, 26.92], [-2.04, 8.18, 6.57], [-4.09, 10.21, 7.66], [-4.09, 8.18, 9.15], [-2.04, 10.22, 9.15], [-2.04, 8.18, 10.63], [-4.09, 10.22, 11.7], [-2.04, 8.18, 13.84], [-4.09, 10.22, 14.89], [-4.09, 8.18, 16.37], [-2.04, 10.22, 16.37], [-2.04, 8.18, 17.85], [-4.09, 10.22, 18.9], [-2.04, 8.18, 21.04], [-4.04, 10.35, 22.24], [-3.98, 8.18, 23.82], [-1.98, 10.13, 23.62], [-1.79, 8.22, 24.89], [-4.09, 9.62, 26.89], [-6.13, 4.09, 6.57], [-0.01, 2.04, 7.66], [0.0, 0.01, 9.15], [-6.13, 6.14, 9.15], [-6.13, 4.09, 10.63], [-0.0, 2.04, 11.7], [-6.13, 4.09, 13.84], [-0.0, 2.04, 14.89], [0.0, 0.0, 16.37], [-6.13, 6.13, 16.37], [-6.13, 4.09, 17.85], [-0.0, 2.04, 18.9], [-6.13, 4.09, 21.04], [-0.05, 1.9, 22.25], [-4.09, 12.24, 23.56], [-6.13, 6.31, 23.59], [-7.36, 4.38, 26.42], [-0.08, 2.87, 26.95], [-6.13, 8.18, 6.57], [-0.01, 6.12, 7.66], [0.0, 4.09, 9.15], [2.05, 6.14, 9.15], [2.04, 4.09, 10.63], [0.0, 6.13, 11.7], [2.04, 4.09, 13.84], [0.0, 6.13, 14.89], [-0.0, 4.09, 16.37], [2.04, 6.13, 16.37], [2.04, 4.09, 17.85], [0.0, 6.13, 18.9], [2.04, 4.09, 21.04], [0.06, 6.16, 21.99], [-0.09, 4.08, 23.78], [2.04, 5.95, 23.57], [2.06, 4.13, 24.87], [-0.15, 5.87, 26.49], [2.05, 8.18, 6.57], [-0.01, 10.21, 7.66], [0.0, 8.18, 9.15], [-2.04, 2.05, 9.15], [2.04, 8.18, 10.63], [0.0, 10.22, 11.7], [2.04, 8.18, 13.84], [0.0, 10.22, 14.89], [-0.0, 8.18, 16.37], [-2.04, 2.04, 16.37], [2.04, 8.18, 17.85], [0.0, 10.22, 18.9], [2.04, 8.18, 21.04], [-4.09, 2.05, 22.08], [-0.01, 8.13, 23.49], [-2.1, 2.14, 23.64], [1.61, 8.35, 27.07], [-4.93, 2.7, 26.86], [-4.6, 6.19, 39.51], [-3.58, 8.24, 38.18], [-4.61, 6.19, 36.53], [-3.58, 8.24, 35.03], [-4.61, 6.19, 33.44], [-3.59, 8.23, 31.93], [-4.65, 6.17, 30.33], [1.41, 3.1, 28.97], [-2.56, 10.28, 39.51], [-5.63, 4.15, 38.18], [-2.56, 10.28, 36.53], [-5.63, 4.15, 35.03], [-2.56, 10.28, 33.44], [-5.63, 4.14, 31.95], [-2.56, 10.25, 30.32], [-4.56, 11.18, 28.84], [-3.58, 3.13, 39.51], [-2.56, 5.17, 38.18], [-3.58, 3.13, 36.53], [-2.56, 5.17, 35.03], [-3.58, 3.13, 33.44], [-2.57, 5.19, 31.95], [-3.52, 3.14, 30.33], [-5.61, 4.03, 28.92], [-0.51, 4.15, 39.51], [0.51, 6.2, 38.18], [-0.52, 4.15, 36.53], [0.5, 6.19, 35.03], [-0.52, 4.15, 33.45], [0.51, 6.21, 31.94], [-0.52, 4.21, 30.35], [-2.63, 5.26, 28.96], [-1.53, 7.21, 39.51], [-0.52, 9.26, 38.18], [-1.54, 7.22, 36.53], [-0.52, 9.26, 35.03], [-1.54, 7.22, 33.43], [-0.51, 9.26, 31.92], [-1.53, 7.25, 30.27], [-3.64, 8.21, 28.87], [1.53, 8.24, 39.51], [-1.54, 2.11, 38.18], [1.53, 8.24, 36.53], [-1.54, 2.11, 35.03], [1.53, 8.24, 33.43], [-1.53, 2.1, 31.94], [1.55, 8.24, 30.27], [-0.47, 9.39, 28.88], [0.51, 1.08, 39.51], [1.53, 3.13, 38.18], [0.5, 1.08, 36.53], [1.53, 3.13, 35.03], [0.5, 1.08, 33.43], [1.51, 3.12, 31.95], [0.51, 1.03, 30.3], [-1.44, 2.21, 28.95], [2.55, 5.17, 39.51], [3.57, 7.22, 38.18], [2.55, 5.17, 36.53], [3.57, 7.22, 35.03], [2.55, 5.17, 33.43], [3.56, 7.2, 31.91], [2.52, 5.13, 30.3], [0.47, 6.2, 28.88]], "relaxed_positions_A": [[-2.04, 4.09, 6.57], [-4.09, 6.12, 7.66], [-4.09, 4.09, 9.15], [-2.04, 6.14, 9.15], [-2.04, 4.09, 10.63], [-4.09, 6.13, 11.7], [-2.04, 4.09, 13.84], [-4.09, 6.13, 14.89], [-4.09, 4.09, 16.37], [-2.04, 6.13, 16.37], [-2.04, 4.09, 17.85], [-4.09, 6.13, 18.9], [-2.04, 4.09, 21.04], [-4.17, 6.11, 22.05], [-4.1, 4.12, 23.5], [-2.09, 6.1, 23.7], [-2.28, 3.97, 24.84], [-3.87, 6.32, 26.94], [-2.04, 8.18, 6.57], [-4.09, 10.21, 7.66], [-4.09, 8.18, 9.15], [-2.04, 10.22, 9.15], [-2.04, 8.18, 10.63], [-4.09, 10.22, 11.7], [-2.04, 8.18, 13.84], [-4.09, 10.22, 14.89], [-4.09, 8.18, 16.37], [-2.04, 10.22, 16.37], [-2.04, 8.18, 17.85], [-4.09, 10.22, 18.9], [-2.04, 8.18, 21.04], [-4.03, 10.36, 22.17], [-4.0, 8.18, 23.76], [-1.99, 10.11, 23.6], [-1.82, 8.2, 24.85], [-3.91, 9.63, 26.67], [-6.13, 4.09, 6.57], [-0.01, 2.04, 7.66], [0.0, 0.01, 9.15], [-6.13, 6.14, 9.15], [-6.13, 4.09, 10.63], [0.0, 2.04, 11.7], [-6.13, 4.09, 13.84], [0.0, 2.04, 14.89], [0.0, 0.0, 16.37], [-6.13, 6.13, 16.37], [-6.13, 4.09, 17.85], [0.0, 2.04, 18.9], [-6.13, 4.09, 21.04], [-0.03, 1.93, 22.2], [-4.06, 12.26, 23.49], [-6.13, 6.34, 23.62], [-7.31, 4.36, 26.21], [0.12, 2.9, 26.73], [-6.13, 8.18, 6.57], [-0.01, 6.12, 7.66], [0.0, 4.09, 9.15], [2.05, 6.14, 9.15], [2.04, 4.09, 10.63], [0.0, 6.13, 11.7], [2.04, 4.09, 13.84], [0.0, 6.13, 14.89], [0.0, 4.09, 16.37], [2.04, 6.13, 16.37], [2.04, 4.09, 17.85], [0.0, 6.13, 18.9], [2.04, 4.09, 21.04], [0.05, 6.14, 21.97], [-0.1, 4.13, 23.74], [2.04, 6.02, 23.49], [2.06, 4.21, 24.81], [-0.72, 5.81, 26.77], [2.05, 8.18, 6.57], [-0.01, 10.21, 7.66], [0.0, 8.18, 9.15], [-2.04, 2.05, 9.15], [2.04, 8.18, 10.63], [0.0, 10.22, 11.7], [2.04, 8.18, 13.84], [0.0, 10.22, 14.89], [0.0, 8.18, 16.37], [-2.04, 2.04, 16.37], [2.04, 8.18, 17.85], [0.0, 10.22, 18.9], [2.04, 8.18, 21.04], [-4.1, 2.02, 22.06], [-0.04, 8.11, 23.48], [-2.09, 2.1, 23.58], [1.78, 8.29, 27.03], [-4.81, 2.67, 26.74], [-4.42, 6.17, 39.37], [-3.4, 8.22, 38.04], [-4.43, 6.17, 36.4], [-3.41, 8.22, 34.89], [-4.43, 6.17, 33.3], [-3.41, 8.22, 31.78], [-4.43, 6.15, 30.22], [1.64, 2.77, 28.7], [-2.38, 10.26, 39.37], [-5.45, 4.13, 38.04], [-2.38, 10.26, 36.4], [-5.45, 4.13, 34.89], [-2.38, 10.26, 33.29], [-5.44, 4.12, 31.78], [-2.36, 10.26, 30.19], [-4.34, 11.09, 28.72], [-3.4, 3.11, 39.37], [-2.38, 5.15, 38.04], [-3.41, 3.11, 36.4], [-2.39, 5.15, 34.89], [-3.4, 3.12, 33.29], [-2.37, 5.17, 31.79], [-3.35, 3.13, 30.17], [-5.51, 4.21, 28.69], [-0.34, 4.13, 39.37], [0.68, 6.18, 38.04], [-0.34, 4.13, 36.4], [0.68, 6.17, 34.89], [-0.34, 4.13, 33.3], [0.68, 6.19, 31.79], [-0.31, 4.17, 30.21], [-2.38, 5.21, 28.72], [-1.36, 7.19, 39.37], [-0.34, 9.24, 38.04], [-1.36, 7.2, 36.4], [-0.34, 9.24, 34.89], [-1.36, 7.2, 33.28], [-0.33, 9.25, 31.79], [-1.39, 7.25, 30.15], [-3.56, 8.24, 28.71], [1.71, 8.22, 39.37], [-1.36, 2.09, 38.04], [1.7, 8.22, 36.4], [-1.36, 2.09, 34.89], [1.7, 8.22, 33.29], [-1.36, 2.09, 31.79], [1.7, 8.23, 30.17], [-0.31, 9.38, 28.75], [0.69, 1.06, 39.37], [1.71, 3.11, 38.04], [0.68, 1.06, 36.4], [1.7, 3.11, 34.89], [0.68, 1.06, 33.29], [1.7, 3.09, 31.78], [0.64, 0.99, 30.19], [-1.24, 2.26, 28.76], [2.73, 5.15, 39.37], [3.75, 7.2, 38.04], [2.72, 5.15, 36.4], [3.75, 7.2, 34.89], [2.72, 5.15, 33.29], [3.73, 7.16, 31.78], [2.69, 5.11, 30.16], [0.62, 6.23, 28.78]], "largest_force_eV_per_A": 0.129}, "notes_on_the_results": {"warnings": ["The joined cell has rearranged, moving an atom of Pb in PbClF by 2.0 Å, and another search could end elsewhere.", "The crystals have begun to react or mix, and the values include that. These atoms have lost at least half of their shortest bonds to their own crystal, and are bonded to the other: 2 Pb of PbClF (from F to W).", "The comparison with measurements had no search of the whole zone, and took every spin–orbit shift from r²SCAN, so it doesn't test how the edges of PbClF are found here."]}, "run_times": ["structure search with the learned potential PET-MAD and D3 (154 atoms): 231 s on 16 vCPUs (AMD EPYC).", "r²SCAN+rVV10 potentials and edges of a bulk crystal in our DFT code (6 atoms): 6 s on 16 vCPUs (AMD EPYC).", "HSE06 band edges of a bulk crystal in our DFT code (6 atoms): 7 s on 16 vCPUs (AMD EPYC).", "r²SCAN+rVV10 relaxation of a slab in our DFT code, 3 runs (64 to 154 atoms): 48 to 1,686 s each on 16 vCPUs (AMD EPYC, Intel Xeon).", "r²SCAN+rVV10 single point of a slab in our DFT code (154 atoms): 280 s on 60 vCPUs (Intel Xeon).", "r²SCAN+rVV10 single point of a slab in our DFT code, 2 runs (64 to 90 atoms): 89 to 245 s each on 16 vCPUs (AMD EPYC, Intel Xeon).", "HSE06 band edges of PbClF, at listed points and over the zone, in our DFT code (6 atoms): 9 s on 16 vCPUs (AMD EPYC).", "HSE06 band edges of PbClF over the zone, without and with spin–orbit coupling, each started from r²SCAN, in our DFT code (6 atoms): 44 s on 16 vCPUs (Intel Xeon)."]}